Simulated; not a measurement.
{"formula": "GdAg2O4", "space_group": "C2/c", "property": "orbital make-up of the electronic states", "method": {"name": "r²SCAN, with Löwdin's projections of the states", "program": "our DFT code", "known_error": "In our tests on 61 crystals, our DFT code and VASP agreed within 0.05 eV on a centre and 1 point on a share nine times in ten, but another choice of orbitals often changes a share by 10 to 60% of itself, and typically moves a centre by 0.1 eV, or by 0.3 for an early metal's d and 0.7 for a metal's p."}, "notes": ["Our DFT code projects the states on free atoms' orbitals, made orthogonal by Löwdin's method, and our own script averages over energy, so counts and shares are approximate.", "A shell's centre is the mean energy of the middle 80% of its filled states, over all its element's atoms, and its marks are the means around their 10% and 90% points. Its count includes its share of the bonds, so a formally empty shell has one too.", "What a shell has below the lowest energy that is counted, as in the 2s bands of N, O and F, is left out, so its count can be short.", "r²SCAN puts Gd's filled 4f states about 3 eV too high, and its empty ones too low.", "Energies are from the valence-band top, and states are counted down to −12 eV. A shell may have gaps between its marks, so its centre is a mean and needn't be a level. Weight in a distant band can pull a mark far out, and the centre too.", "The shares of the highest filled and the lowest empty state are means over any states that are degenerate with them. Those within 0.3 eV can differ, since a flatter band nearby can outweigh that state.", "The rest of the states lies in shells that aren't named, such as most elements' outer s, or in no orbital, as between the atoms. Most metals' empty p shells aren't projected on, so their neighbours' counts and shares take in part of that weight.", "The d shell of Gd is wide enough to take in part of the neighbours' states, so its weight in the filled states can be too high.", "These states are calculated without spin–orbit coupling, which would split Gd 4f.", "The remaining notes are on the crystal's structure and ground state.", "r²SCAN can choose the wrong magnetic order, or give one to a crystal that really has none."], "caution": "The crystal's structure or ground state is in some doubt; see the notes after the results.", "structure": {"cell": {"a": 8.245, "b": 10.126, "c": 5.911, "beta": 133.16}, "sites": [["Ag", "4a", 0, 0, 0], ["Ag", "4c", 0.25, 0.25, 0], ["Gd", "4e", 0, 0.3753, 0.25], ["O", "8f", 0.1663, 0.1832, 0.2274], ["O", "8f", 0.1882, 0.4282, 0.0812]], "relaxed_in": "r²SCAN", "starting_structure": "a guess, made by putting other elements into another crystal's structure, and relaxing or resizing it with learned potentials"}, "values": {"filled_shells": {"Ag 4d": {"electrons_per_atom": 9.2, "centre_eV": -4.48, "lower_mark_eV": -6.4, "upper_mark_eV": -2.0}, "Gd 5d": {"electrons_per_atom": 1.1, "centre_eV": -3.67, "lower_mark_eV": -6.2, "upper_mark_eV": -1.7}, "Gd 4f": {"electrons_per_atom": 7.1, "centre_eV": -3.31, "lower_mark_eV": -3.6, "upper_mark_eV": -2.8}, "O 2p": {"electrons_per_atom": 4.9, "centre_eV": -3.19, "lower_mark_eV": -6.1, "upper_mark_eV": -1.4}}, "shares_within_0.3_eV_of_the_valence_band_top_percent": {"O 2p": 57, "Ag 4d": 35, "Gd 5d": 3, "Gd 4f": 1, "the rest": 4}, "shares_within_0.3_eV_of_the_conduction_band_bottom_percent": {"O 2p": 53, "Ag 4d": 37, "Gd 5d": 4, "Gd 4f": 1, "the rest": 6}, "shares_of_the_highest_filled_state_percent": {"O 2p": 60, "Ag 4d": 33, "Gd 5d": 3, "Gd 4f": 1, "the rest": 3}, "shares_of_the_lowest_empty_state_percent": {"O 2p": 50, "Ag 4d": 38, "Gd 5d": 4, "the rest": 7}}, "ground_state": {"method": "r²SCAN", "program": "our DFT code", "energy_above_hull_meV_per_atom": 0, "magnetic_order": "antiferromagnetic", "kind_of_order_is_decided_in_this_method": false}, "notes_on_the_results": {"notes": ["The remaining notes are on the crystal's structure and ground state.", "The magnetic order is undecided, since the lowest states are too close to rank with confidence.", "The gap depends on the order: in r²SCAN and on the same k-points, another state, with a net moment of 7.0 μB per formula unit, has a gap that is 0.08 eV narrower.", "Without a U, the gap in r²SCAN of a compound with moments on an open d shell can be several times too narrow."]}, "run_times": {"this_property": ["Our DFT code, r²SCAN single point with density of states (28 atoms, 75 k-points, 540-point k-mesh for the density of states, spin-polarised): 5.4 min on 16 vCPUs (AMD EPYC)."]}}